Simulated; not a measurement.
{"property": "segregation of a dopant, solute or vacancy to a planar fault", "host": "RuAl", "host_structure": "B2", "fault": "antiphase boundary on (1 1 2), with a shift of 1/2[1 1 -1]", "guest": "Pd on a site of Al", "series": ["Guests on sites of Al at the antiphase boundary on (1 1 2), with a shift of 1/2[1 1 -1] in B2 RuAl"], "definition": "A segregation energy is that of the cell with the guest at a site, less that with it at the reference, 11.6 Å from the fault's middle. A negative one means that the fault binds the guest. As the clean fault relaxed, its two sides moved 0.5 Å sideways from the ideal structure's.", "method": "r²SCAN, with plane waves and PAW, in a fixed periodic cell of 160 sites, in which the faults lie 24 Å apart and the guest 8.4 Å from its images. The learned potential PET-MAD, which knows no charge, relaxed 15 starts, with the guest or its neighbours pushed off each site. r²SCAN relaxed every atom, from each ideal site and from a form off it, keeping each start's symmetry. The plane waves faded out smoothly about a cutoff of 450 eV, with Gaussian smearing of 0.2 eV, and energies are taken to zero width. It was relaxed on 3×3×1 k-points, and its energy is on 9×7×2. The DFT code's search for lower electronic states ran on each final structure, on the coarser mesh, and included magnetic ones. PBEsol and RPBE repeated the main sites as single points on r²SCAN's structures, at 360 and 360 eV. The structures were scaled by 0.998 for PBEsol and 1.013 for RPBE, which brings the pure host to that functional's own volume. There is no spin–orbit coupling, and no vibration or temperature. Neighbours are listed out to 3.15 Å, or to 1.22 times the nearest one's distance if that is more.", "known_errors": "These segregation energies haven't been checked against measurements. Wider or longer cells, or denser k-meshes, moved the energies of ten substitutional solutes in nonmagnetic elemental metals by 0.005 eV (5%) on average, and at most by 0.02. Larger cells weren't tried in compounds. A search with three times the starts and no symmetry changed one of 13 cases drawn at random, none of them an interstitial, by over 0.01 eV. That was Ni in TiN, by 0.06, which can leave its site in several directions. A metal's expansion is an estimate, corrected by the finer mesh's stress and a guessed stiffness, and can differ by 0.05 Å from its relaxed structure's.", "doubts": ["Some of these results are doubtful; see the notes after them."], "segregation_energy_on_the_site_nearest_the_fault's_middle_eV": {"r2SCAN": -1.231, "PBEsol": -1.083, "RPBE": -1.03}, "agreement": "The methods agree on the sign. They span 0.201, or 18% of their mean size.", "sites": [{"height_ang": -0.69, "segregation_energy_eV": {"r2SCAN": -1.231, "PBEsol": -1.083, "RPBE": -1.03}, "r2SCAN": {"without_the_guest": {"neighbours_ang": "1 Ru at 2.486, 2 Ru at 2.511, 1 Ru at 2.580, 1 Ru at 2.591, 2 Al at 2.611, 1 Ru at 2.814, 3 Al at 2.938, 1 Al at 2.968", "bader_charge_e": 1.97}, "neighbours_ang": "2 Al at 2.498, 1 Al at 2.588, 1 Ru at 2.607, 2 Ru at 2.675, 1 Ru at 2.690, 1 Ru at 2.774, 1 Ru at 2.808, 2 Ru at 2.953", "move_off_the_site_ang": 0.41, "bader_charge_e": -1.03, "segregation_on_the_coarser_mesh_eV": -1.269}}, {"height_ang": -1.89, "segregation_energy_eV": {"r2SCAN": -0.474, "PBEsol": -0.46, "RPBE": -0.427}, "r2SCAN": {"without_the_guest": {"neighbours_ang": "2 Ru at 2.516, 1 Ru at 2.557, 1 Ru at 2.589, 1 Ru at 2.594, 2 Ru at 2.650, 1 Al at 2.876, 1 Ru at 2.903, 2 Al at 2.937, 1 Al at 2.968, 2 Al at 3.023", "bader_charge_e": 2.05}, "neighbours_ang": "3 Ru at 2.611, 1 Ru at 2.643, 1 Al at 2.657, 2 Ru at 2.675, 1 Ru at 2.697, 2 Al at 2.748, 1 Ru at 2.761, 1 Al at 3.114", "move_off_the_site_ang": 0.32, "bader_charge_e": -0.64, "segregation_on_the_coarser_mesh_eV": -0.52}}, {"height_ang": -3.09, "segregation_energy_eV": {"r2SCAN": 0.081}, "r2SCAN": {"without_the_guest": {"neighbours_ang": "1 Ru at 2.551, 2 Ru at 2.568, 1 Ru at 2.580, 1 Ru at 2.589, 1 Ru at 2.643, 2 Ru at 2.648, 1 Al at 2.940, 1 Al at 2.945, 2 Al at 2.952, 2 Al at 3.023", "bader_charge_e": 2.1}, "neighbours_ang": "4 Ru at 2.596, 1 Ru at 2.621, 1 Ru at 2.633, 2 Ru at 2.668, 1 Al at 2.900, 2 Al at 2.964, 1 Al at 2.990, 2 Al at 3.007", "move_off_the_site_ang": 0.05, "bader_charge_e": -0.35, "segregation_on_the_coarser_mesh_eV": 0.038}}, {"height_ang": -10.35, "segregation_energy_eV": {"r2SCAN": -0.013}, "r2SCAN": {"without_the_guest": {"neighbours_ang": "8 Ru at 2.583, 3 Al at 2.982, 3 Al at 2.985", "bader_charge_e": 2.12}, "neighbours_ang": "2 Ru at 2.603, 5 Ru at 2.607, 1 Ru at 2.613, 6 Al at 2.979", "move_off_the_site_ang": 0.0, "bader_charge_e": -0.31, "segregation_on_the_coarser_mesh_eV": -0.024}}, {"height_ang": -11.57, "role": "the reference", "stands_at_eV": 0.0, "r2SCAN": {"without_the_guest": {"neighbours_ang": "8 Ru at 2.583, 5 Al at 2.982, 1 Al at 2.985", "bader_charge_e": 2.12}, "neighbours_ang": "2 Ru at 2.602, 5 Ru at 2.607, 1 Ru at 2.612, 6 Al at 2.979", "move_off_the_site_ang": 0.0, "bader_charge_e": -0.31}}], "relaxation_volume_at_the_reference_from_the_cell's_pressure_r2SCAN_ang3": 2.7, "clean_fault_r2SCAN": {"energy_mJ_per_m2": 942, "expansion_along_the_normal_ang": 0.1, "volume_for_each_site_ang3": 13.33}, "perfect_crystal_r2SCAN": {"space_group": "Pm-3m (221)", "unstrained_cell_to_which_the_indices_refer": {"a_ang": 2.983, "b_ang": 2.983, "c_ang": 2.983, "alpha": 90.0, "beta": 90.0, "gamma": 90.0}, "bulk_modulus_at_fixed_shape_and_sites_GPa": 220}, "structures_r2SCAN": {"about": "The atoms are those nearest the guest, in Å from it, with z along the fault's normal.", "cell_ang": [[8.438, 0.0, 0.0], [0.0, 10.334, 0.0], [0.0, -1.344, 24.459]], "at_a_height_of_-0.69_ang": ["Pd 0.000 0.000 0.000", "Al 2.088 0.753 1.145", "Al -2.088 0.753 1.145", "Al 0.000 -0.970 2.399", "Ru 0.000 -2.586 -0.328", "Ru 2.096 -0.868 -1.418", "Ru -2.096 -0.868 -1.418", "Ru 0.000 2.680 -0.229", "Ru 0.000 0.935 -2.612", "Ru 0.000 1.682 2.249", "Ru 2.095 -1.831 0.989", "Ru -2.095 -1.831 0.989", "Al 2.115 1.762 -1.565", "Al -2.115 1.762 -1.565", "Al 0.000 -1.633 -2.784", "Ru 2.110 3.290 1.032", "Ru -2.110 3.290 1.032", "Ru 2.114 -0.167 3.477", "Ru -2.114 -0.167 3.477", "Ru 0.000 -3.535 2.155", "Al 4.219 0.061 -0.355", "Al 2.113 -3.422 -1.608", "Al -2.113 -3.422 -1.608", "Al 2.106 0.120 -3.938", "Al -2.106 0.120 -3.938", "Al 0.000 3.541 -2.766", "Al 0.000 0.673 4.727"], "at_the_reference": ["Pd 0.000 0.000 0.000", "Ru 0.000 2.601 0.001", "Ru 0.000 -2.603 0.001", "Ru -2.126 0.871 1.230", "Ru -2.125 -0.870 -1.233", "Ru 2.126 0.871 1.230", "Ru 2.125 -0.870 -1.233", "Ru 0.000 -0.869 2.461", "Ru 0.000 0.868 -2.464", "Al 0.000 1.717 2.432", "Al 0.000 -1.720 -2.431", "Al -2.109 -1.718 1.214", "Al 2.109 -1.718 1.214", "Al -2.109 1.719 -1.218", "Al 2.109 1.719 -1.218", "Al 4.219 -0.003 -0.002", "Al 0.000 3.449 -2.438", "Al 0.000 -3.451 2.439", "Al -2.113 3.452 1.219", "Al -2.114 0.006 3.660", "Al -2.112 -3.451 -1.222", "Al 2.113 3.452 1.219", "Al 2.114 0.006 3.660", "Al 2.112 -3.451 -1.222", "Al -2.114 -0.002 -3.665", "Al 2.114 -0.002 -3.665"]}, "notes_on_the_results": {"doubts": ["The guest made whole atomic planes slide, by up to 0.29 Å, which a lone guest couldn't do, so its energy there may be too low."]}, "run_times": ["r²SCAN relaxation of the perfect crystal, in the DFT code (2 atoms): 15 s on 8 vCPUs (AMD EPYC).", "a search of a boundary's structures on the learned potential PET-MAD (40 atoms): 31 s on 16 vCPUs (Intel Xeon).", "r²SCAN relaxation of a fault, with single points of it and of the perfect crystal, in the DFT code (40 atoms): 887 s on 16 vCPUs (AMD EPYC).", "a search of a guest's sites and forms on the learned potential PET-MAD (160 atoms): 56 s on 16 vCPUs (Intel Xeon).", "r²SCAN runs of the wide cell without a guest, in the DFT code, 2 runs (160 atoms): 278 to 298 s each on 16 vCPUs (AMD EPYC, Intel Xeon 6975P-C).", "r²SCAN relaxation and single point of a guest at one site, in the DFT code, 6 runs (160 atoms): 1,127 to 2,463 s each on 16 vCPUs (AMD EPYC, Intel Xeon 6975P-C, Intel Xeon Platinum 8488C).", "r²SCAN relaxation and single point of a guest at one site, in the DFT code, 4 runs (160 atoms): 883 to 2,452 s each on 32 vCPUs (AMD EPYC, Intel Xeon).", "PBEsol search for the perfect crystal's volume, in the DFT code (2 atoms): 6 s on 8 vCPUs (AMD EPYC).", "PBEsol single points on r²SCAN's structures, in the DFT code, 3 runs (160 atoms): 695 to 1,368 s each on 16 vCPUs (AMD EPYC 9755, Intel Xeon).", "RPBE search for the perfect crystal's volume, in the DFT code (2 atoms): 9 s on 8 vCPUs (AMD EPYC).", "RPBE single points on r²SCAN's structures, in the DFT code, 3 runs (160 atoms): 869 to 1,588 s each on 16 vCPUs (AMD EPYC 9755, Intel Xeon)."]}